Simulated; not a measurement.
{"formula": "Rb3Gd(BO3)2", "space_group": "P-3m1", "property": "band gap", "method": {"name": "HSE06, without phonons or spin–orbit coupling", "program": "dft", "known_error": "In our tests on crystals other than halides to which it gave 4 to 6 eV, HSE06 missed 14 measured band gaps by 0.4 eV on average, nearly always too narrow, and 28 edges of absorption by as much, either way."}, "notes": ["HSE06 with spin–orbit coupling isn't set up here for magnets.", "The remaining notes are on the crystal's structure and ground state.", "r²SCAN can choose the wrong magnetic order, or give one to a crystal that really has none."], "caution": "The crystal's structure or ground state is in some doubt; see the notes after the results.", "structure": {"cell": {"a": 5.654, "c": 7.098}, "sites": [["Rb", "1a", 0, 0, 0], ["Rb", "2d", "1/3", "2/3", 0.2474], ["Gd", "1b", 0, 0, 0.5], ["B", "2d", "1/3", "2/3", 0.6923], ["O", "6i", 0.1916, 0.8084, 0.6922]], "relaxed_in": "r²SCAN", "starting_structure": "a guess, made by putting other elements into another crystal's structure, and relaxing or resizing it with learned potentials"}, "values": {"band_gap_eV": 4.36, "gap_type": "direct", "valence_top_at": "Γ", "conduction_bottom_at": "Γ", "least_direct_gap_eV": 4.36, "band_gap_with_spin_orbit_eV": null}, "ground_state": {"method": "r²SCAN", "program": "dft", "energy_above_hull_meV_per_atom": 0, "band_gap_eV": 3.3, "magnetic_order": "ferromagnetic", "kind_of_order_is_decided_in_this_method": false}, "notes_on_the_results": {"notes": ["Both edges belong to the majority spin.", "The remaining notes are on the crystal's structure and ground state.", "The magnetic order is undecided, since the lowest states are too close to rank with confidence."]}, "run_times": {"this_property": ["HSE06 single point with band energies (12 atoms, 36 k-points, bands at 2 k-points, spin-polarised): 26 s on 16 vCPUs (Intel Xeon)."]}}